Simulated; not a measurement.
{"property": "segregation of a dopant, solute or vacancy to a planar fault", "host": "BP", "host_structure": "zinc-blende", "fault": "coherent twin boundary on (1 1 1)", "guest": "Sc on a site of B, neutral", "series": ["Guests on sites of B at the coherent twin boundary on (1 1 1) in zinc-blende BP"], "definition": "A segregation energy is that of the cell with the guest at a site, less that with it at the reference, 8.8 Å from the fault's middle. A negative one means that the fault binds the guest. The twin is a rotated one, which keeps the crystal's polarity. The record is for this charge alone, which needn't be the stable one.", "method": "r²SCAN in VASP 6.6.1, with plane waves and PAW, in a fixed periodic cell of 336 sites, in which the faults lie 18 Å apart and the guest 11.1 Å from its images. The learned potential PET-MAD, which knows no charge, relaxed 24 starts, with the guest or its neighbours pushed off each site. r²SCAN relaxed every atom, from each ideal site and from a form off it, and from six pushes of the guest or a neighbour, shaken and without symmetry. It took the PAW files P, B and Sc_sv, and our own optimiser moved the atoms. Any Bader charges are critic2's, on VASP's grid, and any moments are within the PAW spheres. The plane waves had a cutoff of 400 eV, with Gaussian smearing of 0.01 eV, and energies are taken to zero width. The k-mesh was 2×2×1, shifted off Γ. Each final structure was run with and without spin, unless it had closed shells and a gap of over 0.4 eV, and the lower state kept. HSE06 and PBEsol repeated the main sites as single points on r²SCAN's structures, at 400 and 400 eV. The structures were scaled by 0.998 for PBEsol, which brings the pure host to that functional's own volume. HSE06 began from r²SCAN's spin, at the one k-point (¼, ¼, ¼) and with a coarser grid for the orbitals, and its energies add r²SCAN's change from those to its own mesh and grid. There is no spin–orbit coupling, and no vibration or temperature. Neighbours are listed out to 2.39 Å, or to 1.22 times the nearest one's distance if that is more. The clean fault's and the perfect crystal's values are from smaller cells, with their own meshes and cutoffs.", "known_errors": "No segregation energy has been checked against a measurement. Wider or longer cells moved ten guests' energies by 0.003 eV (3%) on average, and at most by 0.019. A search with about three times the starts, and harder shakes, changed one of 32 cases drawn at random by over 0.01 eV: an interstitial H, by 0.08. None of those guests had a lone pair. Any checks and tests that are quoted were made in another program, our DFT code, on like cells. On 33 cases in semiconductors, the two programs' segregation energies differed on average by 0.005 eV (2%) in r²SCAN and 0.004 (2%) in HSE06, and at most by 0.04 of 1.5 eV.", "doubts": ["Some of these results are doubtful; see the notes after them."], "lowest_site_near_the_fault": {"height_ang": 1.65}, "sites": [{"height_ang": -0.99, "r2SCAN": {"without_the_guest": {"stacking": "hexagonal", "neighbours_ang": "3 P at 1.963, 1 P at 1.986"}, "neighbours_ang": "3 P at 2.314, 2 B at 2.614, 1 P at 2.719", "move_off_the_site_ang": 0.9, "bader_charge_e": 1.5, "gap_on_a_mesh_that_misses_the_band_edges_eV": 1.61}}, {"height_ang": 1.65, "r2SCAN": {"without_the_guest": {"stacking": "cubic", "neighbours_ang": "4 P at 1.963"}, "neighbours_ang": "3 P at 2.322, 1 P at 2.573, 1 P at 2.624, 3 B at 2.747", "move_off_the_site_ang": 0.7, "bader_charge_e": 1.5, "gap_on_a_mesh_that_misses_the_band_edges_eV": 1.59}}, {"height_ang": -3.61, "r2SCAN": {"without_the_guest": {"stacking": "cubic", "neighbours_ang": "4 P at 1.962"}, "neighbours_ang": "1 P at 2.299, 2 P at 2.304, 2 B at 2.596, 1 B at 2.632, 1 P at 2.705", "move_off_the_site_ang": 0.87, "bader_charge_e": 1.5, "gap_on_a_mesh_that_misses_the_band_edges_eV": 1.6}}, {"height_ang": 4.26, "r2SCAN": {"without_the_guest": {"stacking": "cubic", "neighbours_ang": "4 P at 1.962"}, "neighbours_ang": "2 P at 2.308, 1 P at 2.314, 1 B at 2.596, 2 B at 2.606, 1 P at 2.714", "move_off_the_site_ang": 0.88, "bader_charge_e": 1.5, "gap_on_a_mesh_that_misses_the_band_edges_eV": 1.62}}, {"height_ang": 6.88, "r2SCAN": {"without_the_guest": {"stacking": "cubic", "neighbours_ang": "4 P at 1.962"}, "neighbours_ang": "2 P at 2.309, 1 P at 2.314, 1 B at 2.599, 2 B at 2.605, 1 P at 2.713", "move_off_the_site_ang": 0.88, "gap_on_a_mesh_that_misses_the_band_edges_eV": 1.64}}, {"height_ang": -8.84, "role": "the reference", "stands_at_eV": 0.0, "r2SCAN": {"without_the_guest": {"stacking": "cubic", "neighbours_ang": "4 P at 1.962"}, "neighbours_ang": "3 P at 2.311, 2 B at 2.602, 1 B at 2.605, 1 P at 2.714", "move_off_the_site_ang": 0.88, "bader_charge_e": 1.5, "gap_on_a_mesh_that_misses_the_band_edges_eV": 1.64}}], "change_in_the_fault's_energy_for_each_percent_of_those_sites_mJ_per_m2": {"about": "It's an estimate for dilute guests spread at random, with no segregation. One part sums the energies on the 4 atomic planes of B nearest the fault, and is uncertain by about 0.4, from the reference alone. The other is from the fault's own stress, as each per cent changes the lattice by +0.249%, taken as alike along all axes.", "r2SCAN": 5.1, "its_parts": {"from_the_lattice": 3.5}}, "relaxation_volume_at_the_reference_from_the_cell's_pressure_r2SCAN_ang3": 17.4, "clean_fault_r2SCAN": {"energy_mJ_per_m2": 18.8, "expansion_along_the_normal_ang": 0.023, "volume_for_each_site_ang3": 11.65}, "perfect_crystal_r2SCAN": {"space_group": "F-43m (216)", "unstrained_cell_to_which_the_indices_refer": {"a_ang": 4.532, "b_ang": 4.532, "c_ang": 4.532, "alpha": 90.0, "beta": 90.0, "gamma": 90.0}, "bulk_modulus_at_fixed_shape_and_sites_GPa": 170, "unstrained_gap_on_its_own_denser_mesh_eV": 1.44}, "structures_r2SCAN": {"about": "The atoms are those nearest the guest, in Å from it, with z along the fault's normal.", "cell_ang": [[9.614, -5.551, 0.0], [0.0, 11.101, 0.0], [0.0, 0.0, 36.678]], "at_a_height_of_-0.99_ang": ["Sc 0.000 0.000 0.000", "P 0.001 -0.997 2.087", "P 1.965 0.205 -1.206", "P -1.964 0.205 -1.206", "B -1.658 1.983 -0.382", "B 1.658 1.984 -0.382", "P 0.000 -2.545 -0.957", "B -1.623 0.063 2.373", "B 1.624 0.063 2.374", "P -1.607 1.920 1.641", "P 1.608 1.919 1.641", "P 0.000 2.878 -1.032", "B 3.324 -0.834 -0.348", "B -3.324 -0.834 -0.348", "B 1.661 0.144 -3.091", "B -1.661 0.143 -3.091"], "at_the_reference": ["Sc 0.000 0.000 0.000", "P 1.981 0.210 -1.169", "P -1.981 0.210 -1.169", "P 0.001 -0.965 2.102", "B 0.001 0.990 2.404", "B -1.664 1.974 -0.339", "B 1.665 1.974 -0.339", "P 0.000 -2.554 -0.917", "P -1.617 1.909 1.667", "P 1.618 1.909 1.667", "P 0.000 2.869 -0.986", "B 3.323 -0.843 -0.301", "B -3.323 -0.843 -0.301", "B -1.673 -1.823 2.426", "B 1.676 -1.823 2.426", "B 1.660 0.137 -3.050", "B -1.660 0.137 -3.051"]}, "notes_on_the_results": {"doubts": ["The lowest form found isn't the same at every site, so a lower one may have been missed at some."]}, "run_times": ["r²SCAN relaxation of the perfect crystal, in VASP (2 atoms): 55 s on 16 vCPUs (Intel Xeon).", "r²SCAN relaxation of a fault, with single points of it and of the perfect crystal, in VASP (28 atoms): 239 s on 32 vCPUs (AMD EPYC).", "a search of a guest's sites and forms on the learned potential PET-MAD (336 atoms): 227 s on 16 vCPUs (AMD EPYC).", "r²SCAN runs of the wide cell without a guest, in VASP, 2 runs (336 atoms): 1,058 to 25,003 s each on 32 vCPUs (AMD EPYC).", "r²SCAN relaxation and single point of a guest at one site, in VASP, 48 runs (336 atoms): 3,976 to 25,127 s each on 32 vCPUs (AMD EPYC, Intel Xeon).", "HSE06 single points on r²SCAN's structures, in VASP, 3 runs (336 atoms): 3,636 to 5,422 s each on 32 vCPUs (AMD EPYC, Intel Xeon).", "PBEsol search for the perfect crystal's volume, in VASP (2 atoms): 14 s on 16 vCPUs (AMD EPYC).", "PBEsol single points on r²SCAN's structures, in VASP, 3 runs (336 atoms): 441 to 672 s each on 32 vCPUs (AMD EPYC)."]}